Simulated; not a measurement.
{"formula": "Rb2LiLuSb2", "space_group": "Ibam", "property": "band gap", "method": {"name": "HSE06, without phonons or spin–orbit coupling, but for the values that name the coupling", "program": "dft", "known_error": "In our tests on 150 semiconductors to which it gave 1 to 4 eV, HSE06 missed the measured gap by 0.3 eV on average, and was up to about 1 eV too narrow in ionic ones."}, "notes": ["HSE06's band edges were sought on its k-mesh, at points where the ground state's bands lie at or near their edges, and where its own levels pointed to a narrower gap. So a place that symmetry doesn't fix is usually taken from those bands, and is only rough.", "The change that spin–orbit coupling makes to the gap is from HSE06 made self-consistent with it.", "Coordinates of k are in the reciprocal axes of the conventional cell."], "values": {"band_gap_eV": 1.72, "gap_type": "indirect, but nearly direct", "valence_top_at": "near k = (0.5, 0, 0)", "conduction_bottom_at": "near k = (0.4, 1, 0)", "least_direct_gap_eV": 1.75, "least_direct_gap_at": "near k = (0.5, 0, 0)", "band_gap_with_spin_orbit_eV": 1.7, "least_direct_gap_with_spin_orbit_eV": 1.73}, "structure": {"cell": {"a": 7.152, "b": 16.496, "c": 7.215}, "sites": [["Rb", "8j", 0.2216, 0.1774, 0], ["Li", "4a", 0, 0, 0.25], ["Lu", "4b", 0.5, 0, 0.25], ["Sb", "8j", 0.2434, 0.4056, 0]], "relaxed_in": "r²SCAN+rVV10", "starting_structure": "a guess, made by putting other elements into another crystal's structure, and relaxing or resizing it with learned potentials"}, "ground_state": {"method": "r²SCAN+rVV10", "program": "dft", "energy_above_hull_meV_per_atom": 0, "band_gap_eV": 1.42, "band_gap_with_spin_orbit_eV": 1.41, "magnetic_order": "none"}, "notes_on_the_results": {"notes": ["At their nearest, the two edges' k-points lie 0.09 Å⁻¹ apart."]}, "run_times": {"this_property": ["HSE06 single point with band energies, 2 runs (12 atoms): 14 s (9 k-points, bands at 2 k-points) and 29 s (32 k-points, bands at 4 k-points) on 16 vCPUs (Intel Xeon).", "HSE06+SOC single point with band energies (12 atoms, 9 k-points, bands at 2 k-points): 84 s on 32 vCPUs (Intel Xeon).", "Together these used 56 vCPU-minutes."]}}